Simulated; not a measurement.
{"kind": "a ferroelectric domain wall in a random alloy", "material": "Al₀.₅₀₀Mg₀.₃₃₃Ta₀.₁₆₇N", "phase": "wurtzite (P6₃mc), whose non-polar parent has flat hexagonal layers. That phase is assumed, and needn't be the stable one, nor switch in practice", "condition": "on its own relaxed lattice", "wall": "180° wall on (10-10), the zigzag inversion boundary IDB*", "method": "Plane-wave PAW DFT at 0 K, with no applied field and no zero-point energy, in the DFT code, whose builds are named with the runs below. The main method is r²SCAN+rVV10, on whose forces the structures were relaxed. The periodic cell has 216 sites and two walls, and is 27 Å long. The learned potential PET-MAD proposed some starts and steps.", "no_result": "On relaxing in r²SCAN+rVV10, even a single domain didn't stay polar throughout. In its two polarities, 50 and 44 of its 54 rows went nearly halfway to reversing, or further.", "run_times": ["r²SCAN+rVV10 relaxation of the unit cell, with starts or steps proposed by the learned potential PET-MAD, and its Berry phases (4 atoms): 26 s on 8 vCPUs (AMD EPYC).", "r²SCAN+rVV10 relaxations and elastic bands of a clean wall in the DFT code, with starts or steps proposed by the learned potential PET-MAD (36 atoms): 259 s on 8 vCPUs (AMD EPYC).", "r²SCAN+rVV10 single points, with a search for lower electronic states (36 atoms): 39 s on 8 vCPUs (AMD EPYC).", "r²SCAN+rVV10 relaxations of the alloy's two single domains, in the DFT code, with starts or steps proposed by the learned potential PET-MAD (216 atoms): 1,222 s on 16 vCPUs (Intel Xeon)."]}